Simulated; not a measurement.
{"capacitor": "A film of wurtzite AlN (0001), 8 cation planes thick, at the polar bulk's lattice, between W(110) electrodes, polarised upwards, with one N vacancy in the layer of cation plane 7", "model": "It's a periodic stack at 0 K, which starts as one domain with abrupt, coherent interfaces, though the search may move their outermost anions. One slab of the electrode joins the film's top to the next image's bottom, which shorts the capacitor. The cell's area is 41.6 Å², each plane has 5 of the film's cations, and the electrodes are strained onto it. Unless a change is named, the film starts stoichiometric, in whole bilayers. Polarisation is counted from the flat, layered form's, so it points to the metal-polar face.", "method": "Plane-wave PAW DFT in VASP 6.6.1 at 520 eV, with 4 irreducible k-points, Gaussian smearing of 0.15 eV and no spin. For each face the learned potential PET-MAD proposed structures, from a basin-hopping search of the registry and the outermost atoms' places, at one orientation of the electrode. Where it found several low ones, they were ranked by three DFT steps each, in a film of 6 cation planes whose middle was held as in the bulk. The whole stack's atoms and its third cell vector were then relaxed in r²SCAN+rVV10, with PET-MAD proposing the steps. Every other method is a single point on that structure. In that relaxed stack PET-MAD tried 5 anions to take. After three DFT steps its best starts had 0.00 eV and 0.00 eV (from the unrelaxed site) over the one that was relaxed in r²SCAN+rVV10, as a neutral cell. The defect repeats every 42 Å² (2.4×10¹⁴ cm⁻²), with its nearest image 5.4 Å away. A defect can trade electrons with the electrodes, and a charged one is then a sheet of charge, which can cost more than a dilute one would. The N goes to N₂ at 0 K, with no zero-point energy or correction of the molecule's binding. Where atoms took each other's sites, the defect is given where it ended. The emptied site is carried with the cation planes beside it. The bands' shifts are those of the electrostatic potential at the cations. A barrier is the distance from the Fermi level to the film's band edge, extrapolated to its outermost cations along the straight line of the electrostatic potential at its middle's atoms, whose slope is the field. In a polar (001) fluorite that line is fitted with a tail from each face, which falls to 31% a plane, so its field is the one that the middle would have without the faces' distortions. r²SCAN+rVV10's edges are those of a crystal that repeats the film's middle, on a Γ-centred mesh and without spin–orbit coupling. A layer's offset is null where it lacks a fifth or more of the bulk's anions.", "known_errors": "These energies have no measured values to be checked against. Faces of nearly the same energy can have very different barriers, and the search can miss a lower one. Between HfO₂, Hf₀.₅Zr₀.₅O₂ and ZrO₂ on one electrode, beyond the usual shift between those films, 30% of the barriers differed by over 0.25 eV (14% of their mean), and the worst by 2.5 eV, which can reverse the change on switching. So such a difference may come from the face that was found, and not from the film or electrode.", "numerical_checks": "The relaxation took 6 DFT points, and left a largest force of 0.031 eV/Å. A single point with spin ended with no moment over 0.05 µB.", "the_film's_bulk": {"lattice": "stress-free", "atoms_in_its_cell": 4, "that_cell's_r²SCAN+rVV10_edges_A": [3.101, 3.101, 4.968], "angles_deg": [90.0, 90.0, 120.0], "gaps_eV": {"r²SCAN+rVV10": 4.93, "PBEsol": 4.22, "LDA": 4.32, "RPBE": 4.34, "TASK": 6.01, "HSE06": 5.67}, "the_polar_phase's_r²SCAN+rVV10_polarisation_across_the_film_uC_per_cm2": 135.2, "its_PBEsol_optical_permittivity": 4.7}, "the_electrodes": {"crystal": "bcc W", "face": "W(110)", "r²SCAN+rVV10_bulk_a_b_c_A": [3.153, 3.153, 3.153], "principal_strains_to_fit_the_film_percent": [0.4, -1.7], "atomic_planes": 5, "atoms_in_its_first_plane": {"W": 6}}, "energy_to_make_it_eV": {"r²SCAN+rVV10": 5.26, "PBEsol": 4.61, "LDA": 5.09, "RPBE": 4.09, "the_methods_agree_in_sign": "yes", "PBEsol_on_a_finer_k-mesh": 4.61}, "without_the_defect": {"outcome": "It stays polar, with 102% of the bulk's polarisation across its middle.", "r²SCAN+rVV10_barriers_at_the_bottom_and_top_eV": {"for_electrons": [2.1, 2.96], "for_holes": [2.85, 1.99]}, "r²SCAN+rVV10_upward_field_MV_per_cm": 4.9}, "r²SCAN+rVV10_surroundings": {"the_emptied_site": {"height_above_the_bottom_cation_plane_A": 14.34, "its_nearest_atoms_before_A": "Al 1.89; Al 1.89; Al 1.89; Al 1.89", "and_after_A": "Al 1.93; Al 1.94; Al 1.95; Al 1.95"}, "electrons_that_the_electrode's_own_atoms_gain_at_the_bottom_and_top_by_Bader": [0.08, 0.2], "cation_planes_from_the_bottom": {"height_A": [0.0, 2.48, 4.96, 7.44, 9.92, 12.41, 14.94, 17.5], "cations'_offset_above_their_layer's_anions_A": [0.58, 0.58, 0.58, 0.58, 0.58, 0.58, null, 0.71], "that_offset_in_the_bulk_A": [0.59, 0.59, 0.59, 0.59, 0.59, 0.59, 0.59, 0.59], "states_at_the_Fermi_level_per_eV_and_cation": [0.012, 0.00095, 0.00011, 2.6e-05, 0.00014, 0.00087, 0.0061, 0.021], "cations'_mean_Bader_charge_e": [2.39, 2.4, 2.4, 2.4, 2.4, 2.24, 2.2, 2.14], "that_offset_without_the_defect_A": [0.6, 0.6, 0.6, 0.6, 0.6, 0.6, 0.6, 0.64], "the_defect's_shift_of_the_bands_against_the_Fermi_level_eV": [-0.05, -0.24, -0.45, -0.65, -0.86, -1.06, -1.16, -0.3]}}, "r²SCAN+rVV10_structure": {"formula": "N39Al40W30", "cell_A": [[0.0, 5.371, 0.0], [-7.752, 2.685, 0.0], [4.257, -0.842, 31.567]], "only_these_atoms_are_printed": "those within 4.5 Å of the defect", "the_emptied_site_x_y_z_A": [-3.04, 3.56, 14.34], "atoms_x_y_z_A": "N -7.69 2.67 11.81; N -6.14 5.35 11.82; N -4.59 2.67 11.83; N -1.49 2.67 11.83; N -3.04 5.34 11.83; Al -1.48 0.87 12.40; Al -3.04 3.56 12.40; Al -4.59 6.24 12.40; Al -6.15 3.57 12.41; Al -7.68 6.26 12.41; N -1.49 0.87 14.28; N -4.58 6.25 14.28; N -6.15 3.57 14.30; N -7.69 6.26 14.30; Al -4.65 2.65 14.93; Al -1.43 2.63 14.93; Al -6.14 5.36 14.94; Al -3.03 5.41 14.94; Al -7.70 8.03 14.97; N -4.60 2.69 16.76; N -1.50 2.66 16.76; N -3.03 5.32 16.77; N -6.13 5.39 16.80; N -7.71 2.68 16.84; Al -3.05 3.52 17.47; Al -4.54 6.28 17.48; Al -7.70 6.24 17.49; Al -6.18 3.62 17.51; Al -1.51 0.88 17.55"}, "run_times": ["r²SCAN+rVV10 relaxation of the film's bulk crystal in VASP (4 atoms): 126 s on 32 vCPUs (AMD EPYC).", "r²SCAN+rVV10, PBEsol, LDA, RPBE, TASK band edges of the film's bulk crystal in VASP (4 atoms): 22 s on 32 vCPUs (AMD EPYC).", "HSE06 band edges of the film's bulk crystal in VASP (4 atoms): 49 s on 32 vCPUs (AMD EPYC).", "r²SCAN+rVV10 Berry phases and PBEsol optical permittivity of the film's bulk crystal in VASP (4 atoms): 206 s on 32 vCPUs (Intel Xeon).", "r²SCAN+rVV10 relaxation of an electrode's bulk crystal in VASP (2 atoms): 181 s on 16 vCPUs (AMD EPYC).", "r²SCAN+rVV10 relaxation and single points of a molecule in VASP (2 atoms): 178 s on 16 vCPUs (AMD EPYC).", "search for an interface's structure with the learned potential PET-MAD, 2 runs (70 atoms): 267 to 403 s each on 32 vCPUs (AMD EPYC).", "first relaxation of a capacitor with the learned potential PET-MAD, 3 runs (90 to 110 atoms): 15 to 25 s each on 8 vCPUs (AMD EPYC, Intel Xeon).", "r²SCAN+rVV10 relaxation of a capacitor in VASP, with steps from PET-MAD, 6 runs (90 to 110 atoms): 649 to 2,093 s each on 32 vCPUs (AMD EPYC, Intel Xeon).", "search for a defect's site with the learned potential PET-MAD (110 atoms): 68 s on 32 vCPUs (AMD EPYC).", "r²SCAN+rVV10 single point of a capacitor in VASP, with Bader charges by critic2, 2 runs (109 to 110 atoms): 298 to 388 s each on 32 vCPUs (AMD EPYC, Intel Xeon).", "PBEsol, LDA, RPBE single points of a capacitor in VASP, 2 runs (109 to 110 atoms): 363 to 372 s each on 32 vCPUs (AMD EPYC).", "PBEsol single point of a capacitor in VASP, 2 runs (109 to 110 atoms): 301 to 313 s each on 32 vCPUs (AMD EPYC).", "r²SCAN+rVV10 single point of a capacitor with spin in VASP, 2 runs (109 to 110 atoms): 674 to 684 s each on 32 vCPUs (AMD EPYC).", "TASK single point of a capacitor in VASP (110 atoms): 414 s on 32 vCPUs (AMD EPYC).", "r²SCAN+rVV10 band edges and Berry phase of a crystal that repeats the film's middle in VASP (4 atoms): 57 s on 32 vCPUs (AMD EPYC)."]}